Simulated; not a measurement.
{"material": "amorphous Si₅₂La₃₅Y₁₃ oxynitride with 6% N", "family": "silicate, aluminate and oxynitride glasses", "design": {"Al": 0, "Mg": 0, "Sr": 0, "La": 35, "Y": 13, "Sc": 0, "Ta": 0, "Ti": 0, "nitrogen": 6}, "nominal_atomic_percent": {"Si": 19.2, "La": 12.92, "Y": 4.8, "O": 59.3, "N": 3.79}, "method": "One small cell of this glass, which a learned potential quenched from the melt. r²SCAN in the DFT code relaxed the atoms without spin, in a cell whose volume the potential had set, and HSE06 was run on the result. A gap lies between a cell's highest filled and lowest empty levels at Γ, so tail and defect states count. The formation energy is from the elements' crystals and O₂ and N₂ molecules, with no correction. The quench is many orders of magnitude faster than any real melt's, and the glass has no hydrogen or pores, so a deposited film may be denser or lighter. This composition may crystallise, unmix or lose nitrogen when it is really melted.", "check_against_measurements": "None of these values has been checked against measurements.", "atoms_in_the_cell": {"La": 9, "N": 3, "O": 45, "Si": 15, "Y": 4}, "shows_crystalline_order": false, "formation_energy_ev_per_atom": -3.222, "r2scan_gap_ev": 3.622, "hse06_gap_ev": 4.704, "relaxation": {"converged": true, "steps": 7, "energy_change_ev": -0.127, "largest_force_left_ev_per_angstrom": 0.035}, "structure_from_the_learned_potential": {"cubic_cell_side_angstrom": 10.274, "positions_angstrom": {"La": [[1.747, 6.845, 7.561], [5.656, 6.615, 7.275], [9.225, 4.819, 9.543], [6.296, 8.702, 3.2], [3.259, 3.544, 4.884], [7.784, 8.409, 9.97], [3.614, 10.055, 7.745], [8.361, 5.102, 3.152], [7.359, 1.705, 7.733]], "N": [[3.925, 9.506, 3.606], [0.303, 6.051, 3.05], [1.342, 6.446, 0.283]], "O": [[1.32, 2.407, 6.269], [9.056, 6.695, 0.949], [6.392, 6.335, 9.823], [0.245, 3.118, 8.659], [1.968, 5.399, 5.407], [9.303, 0.268, 6.768], [3.358, 1.703, 3.319], [5.951, 0.904, 3.731], [1.215, 0.658, 8.261], [7.732, 4.148, 7.552], [5.783, 3.505, 4.287], [4.986, 7.625, 5.127], [5.605, 1.68, 0.949], [3.841, 7.739, 8.136], [8.431, 9.837, 1.817], [9.837, 3.813, 1.383], [7.683, 6.193, 5.688], [4.098, 6.024, 1.018], [10.269, 8.55, 8.189], [5.242, 3.356, 9.191], [0.493, 7.413, 5.468], [0.105, 0.331, 3.473], [0.432, 8.548, 2.002], [5.663, 0.414, 8.933], [1.026, 3.14, 3.534], [8.629, 8.57, 4.033], [4.258, 4.468, 7.001], [6.454, 6.617, 2.216], [4.256, 1.119, 5.777], [7.659, 2.786, 10.029], [7.634, 1.844, 5.465], [9.212, 4.165, 5.241], [3.007, 4.921, 9.208], [1.0, 1.755, 1.265], [2.944, 2.475, 8.295], [2.714, 8.781, 6.009], [7.279, 8.244, 7.741], [8.03, 2.527, 3.031], [9.01, 0.365, 9.365], [3.534, 0.088, 0.27], [2.343, 4.097, 1.382], [5.917, 9.288, 0.897], [6.129, 4.307, 1.237], [2.596, 7.284, 3.797], [9.627, 5.878, 7.408]], "Si": [[2.656, 5.444, 0.485], [0.326, 6.886, 1.568], [3.533, 8.274, 4.707], [6.803, 2.288, 4.126], [10.036, 10.151, 8.179], [1.037, 3.276, 1.933], [3.887, 3.811, 8.406], [5.717, 5.897, 0.961], [5.139, 0.263, 0.223], [1.344, 2.285, 7.868], [4.349, 0.752, 4.196], [8.571, 5.022, 6.451], [1.263, 6.481, 4.378], [9.538, 9.333, 2.92], [6.125, 3.033, 0.25]], "Y": [[9.899, 2.043, 4.901], [8.907, 8.101, 6.256], [9.022, 1.602, 1.11], [2.264, 0.124, 2.104]]}}, "structure_relaxed_by_dft": {"cubic_cell_side_angstrom": 10.274, "positions_angstrom": {"La": [[1.777, 6.818, 7.492], [5.681, 6.572, 7.252], [9.164, 4.84, 9.541], [6.278, 8.68, 3.212], [3.256, 3.542, 4.886], [7.735, 8.432, 9.952], [3.595, 10.01, 7.741], [8.345, 5.064, 3.185], [7.361, 1.733, 7.708]], "N": [[3.921, 9.496, 3.617], [0.252, 6.071, 3.049], [1.37, 6.48, 0.314]], "O": [[1.366, 2.398, 6.283], [9.067, 6.727, 0.885], [6.413, 6.308, 9.796], [0.226, 3.127, 8.639], [1.958, 5.395, 5.38], [9.343, 0.353, 6.77], [3.368, 1.7, 3.349], [5.955, 0.884, 3.727], [1.224, 0.666, 8.301], [7.709, 4.172, 7.514], [5.833, 3.506, 4.279], [4.951, 7.568, 5.106], [5.562, 1.687, 0.968], [3.871, 7.726, 8.092], [8.439, 9.848, 1.808], [9.841, 3.804, 1.373], [7.738, 6.2, 5.646], [4.129, 6.032, 1.023], [10.274, 8.581, 8.148], [5.228, 3.362, 9.202], [0.487, 7.404, 5.459], [0.124, 0.326, 3.473], [0.425, 8.557, 2.014], [5.659, 0.394, 8.949], [1.027, 3.149, 3.543], [8.608, 8.622, 4.043], [4.215, 4.454, 7.022], [6.495, 6.621, 2.183], [4.299, 1.092, 5.794], [7.631, 2.775, 10.03], [7.639, 1.814, 5.455], [9.225, 4.142, 5.261], [3.006, 4.934, 9.244], [1.027, 1.772, 1.274], [2.928, 2.484, 8.349], [2.702, 8.747, 6.006], [7.272, 8.239, 7.722], [8.051, 2.492, 3.032], [9.006, 0.372, 9.347], [3.517, 0.068, 0.288], [2.339, 4.144, 1.435], [5.897, 9.306, 0.925], [6.142, 4.305, 1.242], [2.556, 7.284, 3.77], [9.612, 5.886, 7.437]], "Si": [[2.671, 5.471, 0.512], [0.31, 6.901, 1.56], [3.508, 8.245, 4.692], [6.814, 2.261, 4.115], [10.049, 10.175, 8.17], [1.043, 3.287, 1.942], [3.859, 3.815, 8.439], [5.744, 5.895, 0.945], [5.115, 0.267, 0.232], [1.352, 2.287, 7.89], [4.358, 0.736, 4.209], [8.597, 5.037, 6.442], [1.239, 6.471, 4.358], [9.53, 9.352, 2.922], [6.102, 3.027, 0.264]], "Y": [[9.924, 2.019, 4.92], [8.921, 8.12, 6.245], [9.044, 1.603, 1.102], [2.255, 0.109, 2.133]]}}, "run_times": ["a learned potential's quench at 7 K/ps in LAMMPS, 4 melts to a run, 4 runs (398 to 401 atoms): 3,393 to 3,418 s each on 4 vCPUs (AMD EPYC).", "a learned potential's quench of 6 small cells in LAMMPS (81 atoms): 161 s on 4 vCPUs (Intel Xeon).", "r²SCAN relaxation, 6 runs (76 to 84 atoms): 32 to 103 s each on 16 vCPUs (AMD EPYC, Intel Xeon).", "r²SCAN single point, 6 runs (76 to 84 atoms): 6 to 20 s each on 16 vCPUs (AMD EPYC, Intel Xeon).", "HSE06 single point, 6 runs (76 to 84 atoms): 15 to 30 s each on 16 vCPUs (AMD EPYC, Intel Xeon)."]}